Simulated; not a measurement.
{"material": "amorphous Si₉₄Mg₆ oxide", "family": "silicate, aluminate and oxynitride glasses", "design": {"Al": 0, "Mg": 6, "Sr": 0, "La": 0, "Y": 0, "Sc": 0, "Ta": 0, "Ti": 0, "nitrogen": 0}, "nominal_atomic_percent": {"Si": 31.97, "Mg": 2.04, "O": 65.99}, "method": "One small cell of this glass, which a learned potential quenched from the melt. r²SCAN in the DFT code relaxed the atoms without spin, in a cell whose volume the potential had set, and HSE06 was run on the result. A gap lies between a cell's highest filled and lowest empty levels at Γ, so tail and defect states count. The formation energy is from the elements' crystals and O₂ and N₂ molecules, with no correction. The quench is many orders of magnitude faster than any real melt's, and the glass has no hydrogen or pores, so a deposited film may be denser or lighter. This composition may crystallise or unmix when it is really melted.", "check_against_measurements": "None of these values has been checked against measurements.", "atoms_in_the_cell": {"Mg": 2, "O": 52, "Si": 25}, "shows_crystalline_order": false, "formation_energy_ev_per_atom": -2.891, "r2scan_gap_ev": 4.807, "hse06_gap_ev": 5.841, "relaxation": {"converged": true, "steps": 7, "energy_change_ev": -0.071, "largest_force_left_ev_per_angstrom": 0.048}, "structure_from_the_learned_potential": {"cubic_cell_side_angstrom": 10.576, "positions_angstrom": {"Mg": [[3.337, 2.338, 2.421], [7.58, 5.157, 4.869]], "O": [[5.314, 1.099, 5.624], [1.603, 2.027, 3.061], [9.51, 0.974, 9.398], [6.951, 9.168, 7.517], [4.936, 0.009, 8.169], [8.508, 8.973, 5.396], [4.401, 8.279, 3.335], [8.835, 5.434, 9.044], [5.154, 5.892, 0.003], [6.221, 9.6, 4.527], [5.054, 5.902, 2.688], [4.407, 6.516, 5.237], [4.291, 0.37, 3.304], [1.644, 7.298, 1.41], [4.768, 6.876, 7.944], [8.188, 1.346, 1.116], [0.614, 5.816, 10.156], [9.172, 9.598, 0.606], [9.461, 9.146, 7.939], [8.49, 5.663, 3.256], [8.98, 7.074, 0.591], [0.109, 7.418, 6.694], [6.174, 3.974, 5.418], [2.063, 9.299, 2.965], [9.378, 4.523, 0.926], [3.146, 9.645, 5.301], [5.461, 8.464, 9.735], [10.357, 2.894, 4.837], [4.306, 3.695, 1.523], [8.125, 2.906, 8.418], [2.45, 6.771, 6.731], [8.397, 3.173, 2.965], [8.868, 4.547, 6.492], [10.438, 2.664, 7.404], [0.783, 4.966, 5.966], [6.679, 7.13, 4.456], [6.843, 4.549, 1.37], [7.085, 10.516, 9.78], [0.816, 8.202, 9.363], [1.342, 7.019, 4.239], [3.005, 1.152, 6.853], [3.064, 7.118, 9.851], [10.232, 8.279, 2.667], [6.568, 4.844, 7.809], [5.222, 2.553, 7.657], [1.414, 9.668, 7.29], [6.883, 1.191, 3.375], [8.576, 0.719, 6.896], [0.953, 0.579, 5.18], [4.045, 4.634, 6.936], [9.647, 0.935, 3.327], [7.787, 8.636, 2.653]], "Si": [[1.553, 7.133, 10.359], [9.02, 8.347, 1.616], [4.62, 1.179, 7.092], [8.274, 4.556, 2.14], [4.65, 7.051, 9.562], [6.1, 9.655, 8.821], [7.429, 8.587, 4.239], [8.105, 4.462, 8.002], [8.364, 9.656, 6.889], [9.196, 1.758, 8.014], [3.458, 9.53, 3.717], [9.591, 5.727, 10.46], [2.092, 0.0, 6.152], [5.116, 6.939, 3.887], [0.372, 8.565, 7.84], [5.275, 4.951, 1.361], [5.721, 0.502, 4.21], [8.491, 0.309, 10.499], [5.53, 3.947, 6.87], [1.195, 7.913, 2.851], [8.305, 1.611, 2.697], [10.327, 3.756, 6.169], [3.943, 6.218, 6.736], [0.41, 1.619, 4.028], [1.145, 6.544, 5.815]]}}, "structure_relaxed_by_dft": {"cubic_cell_side_angstrom": 10.576, "positions_angstrom": {"Mg": [[3.251, 2.461, 2.374], [7.588, 5.1, 4.848]], "O": [[5.329, 1.09, 5.624], [1.581, 2.005, 3.065], [9.527, 0.962, 9.398], [6.937, 9.169, 7.5], [4.928, 0.012, 8.169], [8.517, 8.961, 5.395], [4.377, 8.257, 3.361], [8.848, 5.428, 9.064], [5.169, 5.93, 0.001], [6.237, 9.598, 4.528], [5.104, 5.9, 2.699], [4.417, 6.474, 5.245], [4.298, 0.346, 3.32], [1.612, 7.316, 1.403], [4.763, 6.889, 7.95], [8.187, 1.329, 1.104], [0.634, 5.802, 10.146], [9.17, 9.577, 0.591], [9.447, 9.13, 7.951], [8.484, 5.654, 3.25], [9.036, 7.052, 0.634], [0.126, 7.443, 6.671], [6.167, 3.96, 5.422], [2.07, 9.318, 2.956], [9.401, 4.505, 0.939], [3.107, 9.633, 5.311], [5.452, 8.487, 9.734], [10.344, 2.921, 4.811], [4.283, 3.746, 1.482], [8.131, 2.891, 8.427], [2.448, 6.749, 6.744], [8.373, 3.176, 2.953], [8.86, 4.537, 6.501], [10.44, 2.65, 7.383], [0.771, 4.975, 5.942], [6.681, 7.132, 4.478], [6.854, 4.558, 1.339], [7.1, 10.512, 9.752], [0.806, 8.196, 9.358], [1.357, 7.033, 4.232], [3.013, 1.167, 6.829], [3.062, 7.142, 9.865], [10.239, 8.327, 2.7], [6.568, 4.839, 7.817], [5.244, 2.538, 7.658], [1.406, 9.695, 7.318], [6.862, 1.205, 3.356], [8.575, 0.705, 6.91], [0.921, 0.598, 5.211], [4.053, 4.615, 6.963], [9.624, 0.937, 3.337], [7.799, 8.626, 2.653]], "Si": [[1.548, 7.131, 10.354], [9.042, 8.345, 1.625], [4.624, 1.178, 7.087], [8.277, 4.561, 2.125], [4.644, 7.072, 9.564], [6.095, 9.662, 8.808], [7.436, 8.573, 4.235], [8.103, 4.452, 8.024], [8.359, 9.645, 6.888], [9.205, 1.75, 8.017], [3.459, 9.528, 3.736], [9.619, 5.706, 10.477], [2.08, 0.014, 6.163], [5.125, 6.928, 3.903], [0.372, 8.57, 7.842], [5.292, 4.975, 1.348], [5.726, 0.493, 4.204], [8.501, 0.296, 10.487], [5.535, 3.936, 6.874], [1.2, 7.937, 2.848], [8.292, 1.613, 2.687], [10.315, 3.753, 6.163], [3.944, 6.199, 6.749], [0.388, 1.615, 4.034], [1.156, 6.548, 5.803]]}}, "run_times": ["a learned potential's quench at 7 K/ps in LAMMPS, 4 melts to a run, 4 runs (400 atoms): 2,700 to 3,580 s each on 4 vCPUs (AMD EPYC, Intel Xeon).", "a learned potential's quench of 6 small cells in LAMMPS (79 atoms): 236 s on 4 vCPUs (AMD EPYC).", "r²SCAN relaxation, 6 runs (79 to 80 atoms): 31 to 127 s each on 16 vCPUs (AMD EPYC, Intel Xeon).", "r²SCAN single point, 6 runs (79 to 80 atoms): 6 to 15 s each on 16 vCPUs (AMD EPYC, Intel Xeon).", "HSE06 single point, 6 runs (79 to 80 atoms): 15 to 91 s each on 16 vCPUs (AMD EPYC, Intel Xeon)."]}